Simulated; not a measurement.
{"series": "Selective deposition: Ru(dmpd)₂ [bis(2,4-dimethylpentadienyl)ruthenium] on a layer of SiMe₃(NMe₂) [(dimethylamino)trimethylsilane] on each surface", "what_changes": "the surface", "about": "These values are gathered from the members' own records, and the series may have further members that aren't given here. A pair of members is compared in the methods that have both. The methods disagree on it if two put it in opposite orders, each by more than any stated margin, and it's otherwise too close to tell if one is within that margin. Signs are counted likewise. A percentage is null where the mean size is within the margin. Agreement between methods doesn't show that they're right.", "quantities": [{"quantity": "the whole precursor's adsorption energy on the full layer, in eV", "methods_and_checks": ["Plane-wave PAW DFT on slabs in the DFT code. Learned potentials proposed the structures, r²SCAN+rVV10 converged them, and any other method is a single point on those. Energies have no zero-point terms. Each member has the fastest of its searched reactions, by transition-state theory at 250 °C and 10 Pa, so the sort can change along the series. A product can fall back until its by-product leaves, or until a further step uses it up, which is assumed to take a second. An H atom that splits off an arriving molecule on a metal is assumed not to return. The layer is one packing in a small periodic cell, on an ideal slab, and a missing molecule repeats in every cell. A real layer has a range of gaps, and boundaries and dirt, and can spread aside to make room. A co-reactant can also change it, as by hydrolysing a silane's remaining ligands. So these numbers don't say whether a real film grows. No barrier in a layer has been checked against a measurement. Forty cases on layers were searched again, from another seed and with twice the effort. In r²SCAN+rVV10, 76 bound states moved by 0.06 eV on average (5% of the binding), and three were lower by 0.2 to 0.9 eV. 126 reactions' tops moved by 0.15 eV (13% of their mean distance from the gas's level): 12 were lower by 0.2 to 1.3 eV, and 14 higher by 0.2 to 1.0. So the fastest rate at 250 °C moved over a hundredfold on 17 of 75 faces. Both searches share their potentials and their rules for sites, and can miss the same path. These are calculated steps on ideal slabs, and no forecast of whether or where a film grows, even where the methods agree. A rule that we built on such steps called 22 of 50 published cases of selective deposition rightly (44%), where always saying “no selectivity” gets 25."], "members": [{"member": "bare Ru(0001)", "r²SCAN+rVV10": -0.7, "rev-vdW-DF2": -0.6, "optB88-vdW": -0.85}, {"member": "methylated amorphous SiO₂ (a model of SiOCH), with 2.8 Si–CH₃ and 1.4 OH per nm²", "r²SCAN+rVV10": -0.66, "rev-vdW-DF2": -0.62, "optB88-vdW": -0.9, "HSE06-D3(BJ)": -0.75, "ωB97M-V": -0.75}]}, {"quantity": "the energy of the fastest reaction's top on the full layer, from the reactants, in eV", "methods_and_checks": ["Plane-wave PAW DFT on slabs in the DFT code. Learned potentials proposed the structures, r²SCAN+rVV10 converged them, and any other method is a single point on those. Energies have no zero-point terms. Each member has the fastest of its searched reactions, by transition-state theory at 250 °C and 10 Pa, so the sort can change along the series. A product can fall back until its by-product leaves, or until a further step uses it up, which is assumed to take a second. An H atom that splits off an arriving molecule on a metal is assumed not to return. The layer is one packing in a small periodic cell, on an ideal slab, and a missing molecule repeats in every cell. A real layer has a range of gaps, and boundaries and dirt, and can spread aside to make room. A co-reactant can also change it, as by hydrolysing a silane's remaining ligands. So these numbers don't say whether a real film grows. No barrier in a layer has been checked against a measurement. Forty cases on layers were searched again, from another seed and with twice the effort. In r²SCAN+rVV10, 76 bound states moved by 0.06 eV on average (5% of the binding), and three were lower by 0.2 to 0.9 eV. 126 reactions' tops moved by 0.15 eV (13% of their mean distance from the gas's level): 12 were lower by 0.2 to 1.3 eV, and 14 higher by 0.2 to 1.0. So the fastest rate at 250 °C moved over a hundredfold on 17 of 75 faces. Both searches share their potentials and their rules for sites, and can miss the same path. These are calculated steps on ideal slabs, and no forecast of whether or where a film grows, even where the methods agree. A rule that we built on such steps called 22 of 50 published cases of selective deposition rightly (44%), where always saying “no selectivity” gets 25."], "members": [{"member": "bare Ru(0001)", "note": "Ru(dmpd)₂ → C₁₄H₂₁Ru* + H*, by C–H scission. Somewhere on its path inhibitors have moved across the face, with no barrier calculated for that.", "r²SCAN+rVV10": 0.57, "rev-vdW-DF2": 1.04, "optB88-vdW": 0.85}, {"member": "methylated amorphous SiO₂ (a model of SiOCH), with 2.8 Si–CH₃ and 1.4 OH per nm²", "note": "O–H* + Ru(dmpd)₂ → O–Ru(dmpd)* + Hdmpd.", "r²SCAN+rVV10": 0.97, "rev-vdW-DF2": 1.07, "optB88-vdW": 0.58, "HSE06-D3(BJ)": 1.04, "ωB97M-V": 1.03}]}, {"quantity": "the whole precursor's adsorption energy on the layer with one molecule missing, in eV", "methods_and_checks": ["Plane-wave PAW DFT on slabs in the DFT code. Learned potentials proposed the structures, r²SCAN+rVV10 converged them, and any other method is a single point on those. Energies have no zero-point terms. Each member has the fastest of its searched reactions, by transition-state theory at 250 °C and 10 Pa, so the sort can change along the series. A product can fall back until its by-product leaves, or until a further step uses it up, which is assumed to take a second. An H atom that splits off an arriving molecule on a metal is assumed not to return. The layer is one packing in a small periodic cell, on an ideal slab, and a missing molecule repeats in every cell. A real layer has a range of gaps, and boundaries and dirt, and can spread aside to make room. A co-reactant can also change it, as by hydrolysing a silane's remaining ligands. So these numbers don't say whether a real film grows. No barrier in a layer has been checked against a measurement. Forty cases on layers were searched again, from another seed and with twice the effort. In r²SCAN+rVV10, 76 bound states moved by 0.06 eV on average (5% of the binding), and three were lower by 0.2 to 0.9 eV. 126 reactions' tops moved by 0.15 eV (13% of their mean distance from the gas's level): 12 were lower by 0.2 to 1.3 eV, and 14 higher by 0.2 to 1.0. So the fastest rate at 250 °C moved over a hundredfold on 17 of 75 faces. Both searches share their potentials and their rules for sites, and can miss the same path. These are calculated steps on ideal slabs, and no forecast of whether or where a film grows, even where the methods agree. A rule that we built on such steps called 22 of 50 published cases of selective deposition rightly (44%), where always saying “no selectivity” gets 25."], "members": [{"member": "bare Ru(0001)", "r²SCAN+rVV10": -2.16, "rev-vdW-DF2": -1.58, "optB88-vdW": -1.63}]}, {"quantity": "the energy of the fastest reaction's top on the layer with one molecule missing, from the reactants, in eV", "methods_and_checks": ["Plane-wave PAW DFT on slabs in the DFT code. Learned potentials proposed the structures, r²SCAN+rVV10 converged them, and any other method is a single point on those. Energies have no zero-point terms. Each member has the fastest of its searched reactions, by transition-state theory at 250 °C and 10 Pa, so the sort can change along the series. A product can fall back until its by-product leaves, or until a further step uses it up, which is assumed to take a second. An H atom that splits off an arriving molecule on a metal is assumed not to return. The layer is one packing in a small periodic cell, on an ideal slab, and a missing molecule repeats in every cell. A real layer has a range of gaps, and boundaries and dirt, and can spread aside to make room. A co-reactant can also change it, as by hydrolysing a silane's remaining ligands. So these numbers don't say whether a real film grows. No barrier in a layer has been checked against a measurement. Forty cases on layers were searched again, from another seed and with twice the effort. In r²SCAN+rVV10, 76 bound states moved by 0.06 eV on average (5% of the binding), and three were lower by 0.2 to 0.9 eV. 126 reactions' tops moved by 0.15 eV (13% of their mean distance from the gas's level): 12 were lower by 0.2 to 1.3 eV, and 14 higher by 0.2 to 1.0. So the fastest rate at 250 °C moved over a hundredfold on 17 of 75 faces. Both searches share their potentials and their rules for sites, and can miss the same path. These are calculated steps on ideal slabs, and no forecast of whether or where a film grows, even where the methods agree. A rule that we built on such steps called 22 of 50 published cases of selective deposition rightly (44%), where always saying “no selectivity” gets 25."], "members": [{"member": "bare Ru(0001)", "note": "Ru(dmpd)₂ → C₁₄H₂₁Ru* + H*, by C–H scission. Somewhere on its path inhibitors have moved across the face, with no barrier calculated for that.", "r²SCAN+rVV10": -2.09, "rev-vdW-DF2": -1.53, "optB88-vdW": -1.53}]}]}